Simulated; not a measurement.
{"material": "amorphous Ge₂₇Ga₁₅Si₇Se₅₁", "family": "chalcogenide glasses", "design": {"Ge": 27, "As": 0, "Sb": 0, "Si": 7, "Ga": 15, "chalcogens": {"Se": 100}}, "nominal_atomic_percent": {"Ge": 27, "Ga": 15, "Si": 7, "Se": 51.0}, "method": "One small cell of this glass, which a learned potential quenched from the melt. r²SCAN-D3 in the DFT code relaxed the atoms without spin, in a cell whose volume the potential had set, and HSE06 was run on the result. A gap lies between a cell's highest filled and lowest empty levels at Γ. The gap without tail states leaves about four orbitals per hundred atoms out of each band. The formation energy is from the elements' crystals, with no correction. The quench is many orders of magnitude faster than any real melt's, and the glass has no hydrogen or pores, so a deposited film may be denser or lighter. This composition may crystallise or unmix when it is really melted. In tests r²SCAN-D3 lowered the potential's resting cells by 20 to 75 meV/atom, so the potential's structures are approximate.", "check_against_measurements": "None of these values has been checked against measurements.", "atoms_in_the_cell": {"Ga": 12, "Ge": 21, "Se": 40, "Si": 5}, "shows_crystalline_order": false, "formation_energy_ev_per_atom": -0.284, "r2scan_gap_ev": 0.852, "r2scan_gap_without_tail_states_ev": 1.806, "hse06_gap_ev": 1.155, "hse06_gap_without_tail_states_ev": 2.227, "relaxation": {"converged": true, "steps": 12, "energy_change_ev": -2.841, "largest_force_left_ev_per_angstrom": 0.048}, "structure_from_the_learned_potential": {"cubic_cell_side_angstrom": 12.79, "positions_angstrom": {"Ga": [[11.727, 5.667, 9.759], [7.282, 0.368, 8.114], [4.567, 5.859, 2.846], [7.778, 1.804, 11.444], [4.777, 1.187, 0.741], [5.229, 12.644, 5.265], [1.147, 7.633, 0.806], [2.727, 9.687, 9.461], [3.391, 10.535, 2.748], [1.776, 12.789, 5.701], [0.866, 12.433, 2.037], [10.063, 12.137, 1.129]], "Ge": [[5.054, 5.202, 5.174], [1.856, 3.492, 0.853], [11.671, 3.13, 9.491], [3.018, 4.657, 6.48], [2.739, 6.45, 8.211], [12.272, 0.976, 5.7], [0.326, 3.567, 2.798], [8.762, 8.728, 9.258], [6.518, 3.233, 5.915], [12.266, 1.299, 3.175], [1.201, 6.612, 10.187], [5.172, 6.988, 8.728], [11.536, 12.57, 10.949], [12.245, 8.145, 7.375], [3.396, 2.581, 7.901], [4.624, 8.0, 12.764], [5.752, 4.676, 12.392], [6.706, 11.243, 2.093], [1.025, 4.427, 5.035], [1.741, 1.826, 11.659], [8.342, 9.735, 12.347]], "Se": [[5.072, 9.149, 9.762], [8.162, 10.371, 7.396], [6.301, 6.593, 1.294], [6.358, 7.033, 6.255], [6.726, 0.784, 2.048], [5.4, 1.531, 11.239], [12.256, 3.268, 6.436], [3.501, 1.339, 4.64], [1.881, 11.979, 9.575], [11.039, 4.66, 2.363], [5.476, 10.491, 4.019], [1.406, 10.929, 4.054], [2.238, 8.673, 7.284], [9.843, 6.764, 7.862], [1.731, 5.609, 12.43], [6.866, 6.063, 10.555], [5.789, 2.939, 8.255], [7.376, 0.917, 5.473], [0.217, 6.739, 4.979], [8.778, 4.035, 5.876], [3.143, 8.113, 2.19], [9.029, 3.1, 9.629], [8.881, 10.218, 2.1], [10.307, 6.308, 11.598], [11.067, 9.791, 9.456], [4.025, 3.391, 1.851], [10.009, 1.229, 2.515], [8.091, 3.645, 0.272], [8.982, 12.434, 11.7], [1.212, 8.788, 11.238], [3.08, 12.142, 0.919], [9.249, 7.409, 4.121], [11.845, 8.212, 1.822], [2.118, 3.397, 9.766], [11.985, 2.214, 11.842], [11.561, 9.967, 5.87], [4.902, 11.772, 7.526], [10.755, 0.341, 7.592], [5.935, 10.34, 0.005], [12.21, 11.308, 0.358]], "Si": [[11.326, 6.656, 3.413], [2.935, 0.135, 7.797], [8.584, 6.275, 5.991], [10.382, 10.884, 7.543], [8.7, 4.8, 11.157]]}}, "structure_relaxed_by_dft": {"cubic_cell_side_angstrom": 12.79, "positions_angstrom": {"Ga": [[12.015, 5.155, 10.152], [7.27, 0.264, 8.229], [3.809, 5.564, 2.759], [7.707, 1.853, 11.429], [4.816, 1.043, 0.647], [5.127, 0.007, 5.306], [1.216, 7.861, 0.729], [2.873, 9.624, 9.591], [3.406, 10.666, 2.835], [1.761, 12.673, 5.803], [0.851, 12.428, 2.192], [10.133, 12.371, 1.158]], "Ge": [[4.922, 4.886, 5.002], [1.898, 3.451, 0.821], [11.753, 2.815, 9.377], [3.082, 4.635, 6.695], [3.243, 6.407, 8.537], [12.432, 1.066, 5.686], [0.514, 3.624, 2.884], [8.425, 8.821, 8.736], [6.478, 3.239, 6.05], [12.362, 1.408, 3.25], [1.476, 6.23, 10.361], [5.805, 7.236, 8.762], [11.809, 0.221, 11.069], [11.942, 8.168, 7.682], [3.292, 2.446, 7.934], [4.76, 7.889, 0.156], [5.648, 4.63, 12.581], [6.74, 11.299, 2.07], [1.081, 4.515, 5.187], [1.452, 1.732, 11.808], [8.342, 10.0, 12.221]], "Se": [[5.195, 9.329, 9.953], [8.109, 10.37, 6.78], [6.034, 6.332, 1.641], [6.249, 6.895, 5.58], [6.783, 0.82, 2.01], [5.423, 1.234, 11.143], [12.208, 3.334, 6.477], [3.321, 1.37, 4.657], [2.091, 11.902, 9.789], [11.233, 4.67, 2.415], [5.503, 10.603, 4.035], [1.42, 10.862, 4.128], [2.272, 8.423, 7.605], [9.489, 6.768, 7.673], [2.27, 5.74, 12.709], [6.89, 6.4, 11.002], [5.669, 2.96, 8.365], [7.252, 1.016, 5.478], [0.278, 6.775, 5.034], [8.722, 3.989, 5.675], [3.151, 8.349, 2.151], [8.861, 3.18, 9.642], [8.932, 10.352, 1.976], [10.396, 6.331, 11.434], [10.79, 10.075, 9.165], [4.057, 3.068, 1.77], [10.069, 1.359, 2.645], [8.063, 3.669, 0.265], [9.084, 12.584, 11.706], [1.119, 8.622, 11.181], [3.038, 12.103, 0.945], [9.314, 7.326, 3.845], [11.929, 8.312, 1.797], [1.911, 3.215, 9.851], [11.816, 2.52, 12.082], [11.691, 9.73, 5.792], [4.902, 11.724, 7.448], [10.368, 0.373, 6.697], [5.907, 10.363, 0.034], [12.234, 11.45, 0.413]], "Si": [[11.484, 6.692, 3.365], [2.916, 12.739, 7.862], [8.452, 6.238, 5.684], [10.299, 10.91, 7.07], [8.652, 4.927, 11.145]]}}, "run_times": ["a learned potential's quench at 0.5 K/ps in LAMMPS, 4 melts to a run, 4 runs (400 atoms): 4,908 to 6,961 s each on 4 vCPUs (AMD EPYC, Intel Xeon).", "a learned potential's quench of 6 small cells in LAMMPS (81 atoms): 269 s on 4 vCPUs (AMD EPYC).", "r²SCAN-D3 relaxation, 6 runs (78 to 82 atoms): 155 to 306 s each on 16 vCPUs (AMD EPYC, Intel Xeon).", "r²SCAN-D3 single point, 6 runs (78 to 82 atoms): 9 to 32 s each on 16 vCPUs (AMD EPYC, Intel Xeon).", "HSE06 single point, 6 runs (78 to 82 atoms): 24 to 44 s each on 16 vCPUs (AMD EPYC)."]}